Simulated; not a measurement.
{"formula": "GaW4S8", "space_group": "F-43m", "property": "plasma frequency and Fermi velocity", "method": {"name": "r²SCAN", "program": "The DFT code and BoltzTraP2 26.3.1", "known_error": "In our tests on 28 metals, its plasma frequencies missed the measured ones by 13% in the median and were mostly too high, most of all in the magnets Fe and FeSn, at 1.7 and 2.6 times the measured."}, "notes": ["BoltzTraP2 interpolated the bands from 104 irreducible k-points. The sums over the Fermi surface are at 300 K, without spin–orbit coupling. The plasma frequency is Drude's, unscreened. All electrons are taken to have one mean free path λ, which isn't calculated. Correlations that make electrons heavier are left out.", "These are the figures of the magnetic order that is given, and can change much with that order."], "caution": "The crystal's structure or ground state is in some doubt; see the notes after the results.", "structure": {"cell": {"a": 9.762}, "sites": [["Ga", "4a", 0, 0, 0], ["W", "16e", 0.3981, 0.3981, 0.3981], ["S", "16e", 0.1355, 0.1355, 0.1355], ["S", "16e", 0.6344, 0.6344, 0.6344]], "relaxed_in": "r²SCAN", "starting_structure": "a guess, made by putting other elements into another crystal's structure, and relaxing or resizing it with learned potentials"}, "values": {"plasma_frequency_eV": 1.01, "rms_fermi_velocity_1e5_m_per_s": 1.01, "resistivity_times_mean_free_path_1e-16_ohm_m2": 51.2, "spin_polarisation_of_current_percent": -100}, "ground_state": {"method": "r²SCAN", "program": "dft", "energy_above_hull_meV_per_atom": 76, "magnetic_order": "ferromagnetic"}, "notes_on_the_results": {"notes": ["The mean plasma frequency is 0.03 eV for the majority spin and 1.01 eV for the minority spin, which add in squares. In these sums the two spins have 0.00 and 0.68 states per eV and atom. With one relaxation time, the current's spin polarisation is 100%, in favour of the minority spin.", "The remaining notes are on the crystal's structure and ground state.", "DFT often gives a metal weak moments that the real one lacks, so this one's may not be real.", "The ground state's Fermi level lies about 0.1 eV below a gap of about 1.2 eV, with 1 hole between them for every 13 atoms."]}, "run_times": {"this_property": ["r²SCAN single point with band energies, 5 runs (13 atoms, 7×7×7 k-mesh, spin-polarised): from 15 s (bands at 20 k-points) to 1.7 min (bands at 320 k-points) on 16 vCPUs (Intel Xeon), summing to 4.2 min.", "BoltzTraP2, band interpolation and Boltzmann transport, 3 runs (13 atoms, 6 bands): from 3 s (45 irreducible k-points) to 4 s (20 irreducible k-points) on 4 vCPUs (AMD EPYC), summing to 10 s.", "Together these used 68 vCPU-minutes."]}}